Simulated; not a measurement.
{"formula": "Sc3(SeO3)4F", "space_group": "P6_3", "property": "band gap", "method": {"name": "HSE06, without phonons or spin–orbit coupling, but for the values that name the coupling", "program": "dft", "known_error": "In our tests on crystals other than halides to which it gave 4 to 6 eV, HSE06 missed 14 measured band gaps by 0.4 eV on average, nearly always too narrow, and 28 edges of absorption by as much, either way."}, "notes": ["HSE06's band edges were sought on its k-mesh, at points where the ground state's bands lie at or near their edges, and where its own levels pointed to a narrower gap. So a place that symmetry doesn't fix is usually taken from those bands, and is only rough.", "Coordinates of k are in the reciprocal axes of the conventional cell."], "structure": {"cell": {"a": 9.66, "c": 6.783}, "sites": [["Sc", "6c", 0.0685, 0.5287, 0], ["Se", "2b", "1/3", "2/3", 0.599], ["Se", "6c", 0.1402, 0.3003, 0.2828], ["O", "6c", 0.0767, 0.719, 0.4577], ["O", "6c", 0.0984, 0.4551, 0.2926], ["O", "6c", 0.1107, 0.7553, 0.0685], ["O", "6c", 0.1544, 0.5378, 0.7103], ["F", "2b", "1/3", "2/3", 0.0327]], "relaxed_in": "r²SCAN", "starting_structure": "a guess, made by putting other elements into another crystal's structure, and relaxing or resizing it with learned potentials"}, "values": {"band_gap_eV": 5.81, "gap_type": "indirect", "valence_top_at": "Γ", "conduction_bottom_at": "near k = (0.5, 0, 0.33)", "least_direct_gap_eV": 5.88, "least_direct_gap_at": "near k = (0.2, 0.13, 0)", "band_gap_with_spin_orbit_eV": 5.79}, "ground_state": {"method": "r²SCAN", "program": "dft", "energy_above_hull_meV_per_atom": 1, "band_gap_eV": 4.62, "magnetic_order": "none"}, "notes_on_the_results": {"notes": ["The gap with spin–orbit coupling is HSE06's, less the 0.02 eV that the coupling takes from the gap in r²SCAN on this structure."]}, "run_times": {"this_property": ["HSE06 single point with band energies, 2 runs (40 atoms, 12 k-points): 47 s (bands at 1 k-point) and 85 s (bands at 5 k-points) on 16 vCPUs (AMD EPYC).", "r²SCAN+SOC single point with band energies (40 atoms, 36 k-points, with a search for the band edges over many further k-points): 2.8 min on 16 vCPUs (AMD EPYC).", "Together these used 81 vCPU-minutes.", "Of these, the runs added for a study of the band edges with spin–orbit coupling (methods run: r²SCAN+SOC) used 45 vCPU-minutes.", "A calculation may also rest on runs that weren't added for it."]}}